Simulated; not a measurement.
{"material": "Fm-3m YSb(100) on P3₁21 B₂O₃(01-11)", "family": "metals on semiconductors and insulators", "design": {"substrate": "B2O3", "film": "YSb", "fit": 1}, "method": "One abrupt interface between two stoichiometric slabs in vacuum, at 0 K, with the film strained to the substrate. Indices are on the axes of each space group's standard setting. Each crystal was relaxed beforehand in r²SCAN+rVV10 in VASP. The learned potential PET-MAD ranked its faces and endings, and with D3 chose the arrangement, and but for magnetic metals and some other magnets set the film's thinning and inner displacements and each slab's far face, which DFT holds as they are. r²SCAN+rVV10 in our DFT code (PAW, 480 eV, dipole correction) relaxed up to 6 Å on each side of the interface, and the same atoms of each slab alone, for up to three pairs of endings. The values are those of the pair with the highest work of separation less the cost of its two cuts, which is the potential's less what the bare slabs gain in DFT. Band edges are those of the unstrained bulk crystals in HSE06, plus any spin–orbit shift from r²SCAN in VASP, lined up by the atoms' potentials in each slab's middle, and followed to the interface along any field there.", "check_against_measurements": {"summary": "The barriers were compared with published measurements on 249 pairs, whatever face was measured and with a pair's two barriers related by its measured gap, and were 0.45 eV off for electrons and 0.53 for holes (root mean square), with the largest misses on wide gaps. Their differences between two substrates under one metal beat predicting none, though for electrons only narrowly without the gaps of over 5 eV, but those between two metals on one substrate didn't: they were 0.44 eV off against 0.38, though 70% of those measured at 0.2 eV or more had the right sign. The works were compared with those of 62 pairs, mostly from liquid drops on ceramics or glass and then raised by 28% (the median by which the solid metals' calculated surface energies exceed their liquids' measured surface tensions), and were 0.76 J/m² too high on average, most of all on nitrides, SiC and diamond, and their differences were worse than predicting none (1.04 against 0.54 J/m²). The dipole is unchecked. Where two metals' barriers were calculated to differ by 0.65 eV or more, the measured difference was typically a third of that, so a ranking of metals is the calculation's, and may not hold in real contacts. The 25 electron barriers that were calculated at 0.6 eV or less, with 1.5 eV or more for holes, were 0.5 eV too low on average. About a fifth of the library was added after this comparison: most of its magnets, ordered alloys and semimetals, every crystal of over 24 atoms, and those with Pr, Nd or a noble gas. Eleven electron barriers with those metals, seven of them Cr's, were then 0.77 eV off, or 0.43 without Cr on BN, which was 2.2 eV too low. Three more were stopped unfinished.", "properties": {"electron barrier": {"bar": "missed, with an error in a change of substrate of 0.63 eV, against a bar of 0.40 and 1.31 for predicting no change", "least_change_taken_as_resolved": "0.65 eV"}, "hole barrier": {"bar": "missed, with an error in a change of substrate of 0.80 eV, against a bar of 0.40 and 1.71 for predicting no change", "least_change_taken_as_resolved": "0.8 eV"}}, "failed": {"a barrier's change between two metals on one substrate": "an error of 0.44 eV, against a bar of 0.40 and 0.38 for predicting no change", "work of separation": "an error in a change of 1.04 J/m², against a bar of 0.45 and 0.54 for predicting no change"}}, "known_limit": "Against measurements of liquid metals on crystals with a gap, this method's works of separation did worse than predicting no change. They are those of ideal, clean faces, and can be many times the measured ones, above all on diamond, SiC and nitrides.", "warnings": ["Nothing tests how far the two crystals would react in time, or whether this interface could be grown. Other faces, endings or oxygen contents can give very different values."], "caution": "Some of these results are doubtful; see the notes after them.", "substrate": {"formula": "B2O3", "space_group": "P3_121", "lattice_lengths_A": [4.324, 4.324, 8.191], "face": "(01-11)", "cells_in_the_ending": 1, "outer_planes_before_relaxing": "BO₂, O at 0.6 Å, B₂O₂ at 1.1 Å, B₂O at 1.4 Å", "on_the_relaxed_bare_face": "each element's outermost atom lies at a depth of 0.0 Å for O and 0.5 Å for B", "hse06_gap_eV": 8.51, "r2scan_rvv10_gap_without_spin_orbit_coupling_eV": 7.38, "spin_orbit_coupling_included": false, "bare_ionisation_energy_eV": 9.69, "bare_electron_affinity_eV": 1.18}, "film": {"formula": "YSb", "space_group": "Fm-3m", "lattice_lengths_A": [6.192, 6.192, 6.192], "face": "(100)", "cells_in_the_ending": 1, "outer_planes_before_relaxing": "YSb, YSb at 3.1 Å", "on_the_relaxed_bare_face": "each element's outermost atom lies at a depth of 0.0 Å for Sb and 0.2 Å for Y", "note": "The lattice lengths are the unstrained crystal's, and the bare levels the strained film's.", "bare_work_function_eV": 4.06}, "fit": "4 cells of YSb(100) on 2 of B₂O₃(01-11), with [011] along [2-1-10], in 77.9 Å² and 182 atoms; the film is strained by +2.8% and −1.2% in the plane and +0.0% along its normal", "values": {"electron_barrier_eV": 2.69, "hole_barrier_eV": 5.82, "work_of_separation_J_per_m2": 0.56, "shortest_distance_across_A": 2.36, "interface_dipole_eV": 0.19}, "standard_errors": {}, "definitions": {"electron_barrier_eV": "The substrate's conduction edge less the Fermi level.", "hole_barrier_eV": "The Fermi level less the substrate's valence edge.", "work_of_separation_J_per_m2": "The energy to part the interface into two relaxed slabs, with the film still strained.", "shortest_distance_across_A": "The shortest distance between an atom of the substrate and one of the film.", "interface_dipole_eV": "How far joining raises the film's levels against the substrate's, from where a common vacuum level puts them."}, "search": ["the learned potential PET-MAD, with D3's dispersion, relaxed 32 placings, and has a work of separation of 0.59 J/m² for this one", "B₂O₃ ends, before relaxing and in one cell of its face, in BO₂, O at 0.6 Å, B₂O₂ at 1.1 Å, B₂O at 1.4 Å", "YSb ends, before relaxing and in one cell of its face, in YSb, YSb at 3.1 Å"], "other_endings": [], "bonding": "shortest distance across 2.36 Å (Sb–B, the film's atom first); contacts within 1.17 times their covalent radii and 0.7 Å of both atoms' shortest: Sb–B 2.6 per nm² at 2.36–2.56 Å, Y–O 6.4 per nm² at 2.40–2.59 Å, Y–B 1.3 per nm² at 3.04 Å", "structure": {"cell_A": [[4.324, 0.0, 0.0], [0.0, 18.013, 0.0], [0.0, 0.0, 40.96]], "symbols": "O B O O B O B O B O B O O B O O B O O B O B O B O B O O B O O B O O B O B O B O B O O B O O B O O B O B O B O B O O B O O B O O B O B O B O B O O B O O B O O B O B O B O B O O B O O B O O B O B O B O B O O B O O B O O B O B O B O B O O B O O B O O B O B O B O B O O B O O B O O B O B O B O B O O B O Y Sb Y Sb Y Sb Y Sb Y Sb Y Sb Y Sb Y Sb Y Sb Y Sb Y Sb Y Sb Y Sb Y Sb Y Sb Y Sb", "substrate_atoms": 150, "positions_from_the_learned_potential_A": [[2.57, 7.68, 6.69], [1.99, 8.81, 7.14], [0.46, 1.02, 6.98], [4.03, 5.94, 7.22], [3.13, 6.85, 7.64], [1.55, 4.59, 7.53], [0.19, 4.74, 7.61], [0.89, 8.74, 7.98], [2.34, 3.56, 7.94], [3.71, 3.67, 7.93], [0.72, 1.62, 8.19], [1.83, 2.39, 8.4], [2.82, 7.08, 8.97], [3.35, 0.27, 9.2], [0.05, 1.18, 9.32], [0.15, 5.86, 10.12], [3.41, 6.72, 10.16], [0.48, 8.85, 10.28], [1.85, 4.43, 10.74], [0.81, 5.23, 11.13], [3.7, 3.11, 11.18], [2.34, 3.25, 11.22], [2.84, 7.16, 11.33], [0.17, 2.05, 11.52], [1.54, 2.2, 11.57], [2.96, 0.07, 11.59], [4.0, 0.86, 11.98], [0.52, 5.51, 12.44], [3.35, 7.59, 12.53], [0.1, 8.44, 12.59], [2.26, 4.31, 13.53], [1.19, 5.16, 13.59], [2.69, 7.24, 13.68], [4.0, 2.88, 14.14], [2.96, 3.67, 14.53], [1.54, 1.54, 14.55], [0.17, 1.7, 14.6], [0.65, 5.6, 14.76], [2.33, 0.49, 14.92], [3.7, 0.65, 14.98], [2.96, 7.52, 15.0], [4.0, 8.31, 15.39], [2.69, 3.95, 15.85], [1.19, 6.03, 15.94], [2.26, 6.89, 15.99], [0.1, 2.75, 16.94], [3.35, 3.6, 17.0], [0.52, 5.69, 17.09], [1.84, 1.32, 17.54], [0.76, 2.08, 17.92], [1.51, 8.97, 17.93], [2.34, 0.13, 17.97], [2.79, 4.03, 18.17], [2.31, 7.92, 18.29], [3.67, 8.08, 18.36], [0.79, 5.95, 18.4], [1.81, 6.75, 18.82], [0.4, 2.32, 19.23], [3.34, 4.46, 19.33], [0.1, 5.29, 19.4], [2.12, 1.2, 20.43], [1.02, 2.03, 20.39], [2.64, 4.11, 20.47], [1.84, 8.73, 21.17], [2.63, 0.77, 21.62], [3.64, 7.32, 21.32], [2.29, 7.48, 21.44], [0.49, 2.55, 21.55], [0.11, 6.28, 21.74], [1.48, 6.45, 21.83], [2.9, 4.33, 21.78], [3.93, 5.12, 22.24], [2.08, 1.27, 22.8], [1.31, 2.53, 22.68], [2.12, 3.73, 22.78], [0.41, 16.68, 6.69], [4.15, 17.82, 7.14], [2.63, 10.03, 6.98], [1.87, 14.94, 7.22], [0.97, 15.86, 7.64], [3.71, 13.59, 7.53], [2.35, 13.75, 7.61], [3.05, 17.75, 7.98], [0.18, 12.57, 7.94], [1.55, 12.68, 7.93], [2.88, 10.63, 8.19], [3.99, 11.4, 8.4], [0.66, 16.09, 8.97], [1.19, 9.28, 9.2], [2.21, 10.19, 9.32], [2.31, 14.87, 10.12], [1.25, 15.73, 10.16], [2.65, 17.85, 10.28], [4.01, 13.43, 10.74], [2.98, 14.23, 11.13], [1.54, 12.12, 11.18], [0.18, 12.26, 11.22], [0.68, 16.16, 11.33], [2.33, 11.05, 11.52], [3.7, 11.21, 11.57], [0.8, 9.08, 11.59], [1.84, 9.87, 11.98], [2.69, 14.51, 12.44], [1.19, 16.6, 12.53], [2.26, 17.45, 12.59], [0.1, 13.31, 13.53], [3.35, 14.17, 13.59], [0.52, 16.25, 13.68], [1.84, 11.89, 14.14], [0.8, 12.68, 14.53], [3.7, 10.55, 14.55], [2.33, 10.7, 14.6], [2.81, 14.6, 14.76], [0.17, 9.5, 14.92], [1.54, 9.65, 14.98], [0.8, 16.53, 15.0], [1.84, 17.32, 15.39], [0.52, 12.96, 15.85], [3.35, 15.04, 15.94], [0.1, 15.89, 15.99], [2.26, 11.76, 16.94], [1.19, 12.61, 17.0], [2.69, 14.69, 17.09], [4.0, 10.33, 17.54], [2.96, 11.12, 17.95], [3.7, 18.0, 17.93], [0.15, 9.12, 17.98], [0.66, 13.06, 18.18], [0.19, 16.95, 18.27], [1.54, 17.11, 18.37], [2.98, 14.99, 18.38], [4.02, 15.78, 18.77], [2.73, 11.38, 19.3], [1.25, 13.5, 19.31], [2.3, 14.37, 19.39], [0.17, 10.1, 20.28], [3.46, 11.01, 20.4], [0.66, 13.12, 20.49], [3.78, 0.03, 21.65], [0.83, 9.61, 21.37], [1.34, 16.67, 21.54], [4.29, 16.79, 21.6], [3.15, 11.46, 21.66], [2.17, 15.6, 21.72], [3.52, 15.68, 21.57], [1.0, 13.35, 21.76], [1.71, 14.42, 22.28], [0.59, 10.11, 22.64], [4.12, 11.35, 22.71], [0.65, 12.54, 22.79], [3.83, 11.58, 34.03], [1.67, 13.83, 34.27], [1.67, 13.83, 31.12], [3.83, 11.58, 31.04], [3.8, 11.59, 28.01], [1.64, 13.82, 27.97], [1.45, 13.83, 24.71], [3.44, 11.53, 25.03], [3.83, 7.08, 34.03], [1.67, 9.33, 34.27], [1.67, 9.33, 31.12], [3.83, 7.08, 31.04], [3.82, 7.1, 27.98], [1.62, 9.35, 28.03], [1.37, 9.32, 24.9], [3.69, 7.15, 24.94], [3.83, 2.58, 34.03], [1.67, 4.83, 34.27], [1.67, 4.83, 31.12], [3.83, 2.58, 31.04], [3.94, 2.59, 27.96], [1.72, 4.83, 28.0], [1.74, 4.86, 24.84], [4.14, 2.57, 24.93], [3.83, 16.08, 34.03], [1.67, 0.32, 34.27], [1.67, 0.32, 31.12], [3.83, 16.08, 31.04], [3.85, 16.06, 27.98], [1.74, 0.33, 28.06], [1.82, 0.33, 24.99], [3.81, 16.1, 24.91]], "relaxed_positions_A": [[2.57, 7.68, 6.69], [1.99, 8.81, 7.14], [0.46, 1.02, 6.98], [4.03, 5.94, 7.22], [3.13, 6.85, 7.64], [1.55, 4.59, 7.53], [0.19, 4.74, 7.61], [0.89, 8.74, 7.98], [2.34, 3.56, 7.94], [3.71, 3.67, 7.93], [0.72, 1.62, 8.19], [1.83, 2.39, 8.4], [2.82, 7.08, 8.97], [3.35, 0.27, 9.2], [0.05, 1.18, 9.32], [0.15, 5.86, 10.12], [3.41, 6.72, 10.16], [0.48, 8.85, 10.28], [1.85, 4.43, 10.74], [0.81, 5.23, 11.13], [3.7, 3.11, 11.18], [2.34, 3.25, 11.22], [2.84, 7.16, 11.33], [0.17, 2.05, 11.52], [1.54, 2.2, 11.57], [2.96, 0.07, 11.59], [4.0, 0.86, 11.98], [0.52, 5.51, 12.44], [3.35, 7.59, 12.53], [0.1, 8.44, 12.59], [2.26, 4.31, 13.53], [1.19, 5.16, 13.59], [2.69, 7.24, 13.68], [4.0, 2.88, 14.14], [2.96, 3.67, 14.53], [1.54, 1.54, 14.55], [0.17, 1.7, 14.6], [0.65, 5.6, 14.76], [2.33, 0.49, 14.92], [3.7, 0.65, 14.98], [2.96, 7.52, 15.0], [4.0, 8.31, 15.39], [2.69, 3.95, 15.85], [1.19, 6.03, 15.94], [2.26, 6.89, 15.99], [0.1, 2.75, 16.94], [3.35, 3.6, 17.0], [0.52, 5.69, 17.09], [1.84, 1.32, 17.54], [0.77, 2.1, 17.93], [1.52, 8.98, 17.97], [2.35, 0.15, 18.02], [2.79, 4.04, 18.16], [2.32, 7.93, 18.33], [3.68, 8.08, 18.38], [0.79, 5.95, 18.41], [1.82, 6.75, 18.82], [0.41, 2.36, 19.22], [3.34, 4.44, 19.34], [0.09, 5.29, 19.4], [2.11, 1.2, 20.41], [1.01, 2.05, 20.41], [2.65, 4.07, 20.47], [1.84, 8.71, 21.13], [2.63, 0.77, 21.61], [3.65, 7.32, 21.34], [2.29, 7.47, 21.44], [0.47, 2.53, 21.55], [0.11, 6.28, 21.76], [1.48, 6.43, 21.82], [2.9, 4.3, 21.79], [3.93, 5.1, 22.21], [2.08, 1.25, 22.78], [1.27, 2.51, 22.72], [2.13, 3.71, 22.78], [0.41, 16.68, 6.69], [4.15, 17.82, 7.14], [2.63, 10.03, 6.98], [1.87, 14.94, 7.22], [0.97, 15.86, 7.64], [3.71, 13.59, 7.53], [2.35, 13.75, 7.61], [3.05, 17.75, 7.98], [0.18, 12.57, 7.94], [1.55, 12.68, 7.93], [2.88, 10.63, 8.19], [3.99, 11.4, 8.4], [0.66, 16.09, 8.97], [1.19, 9.28, 9.2], [2.21, 10.19, 9.32], [2.31, 14.87, 10.12], [1.25, 15.73, 10.16], [2.65, 17.85, 10.28], [4.01, 13.43, 10.74], [2.98, 14.23, 11.13], [1.54, 12.12, 11.18], [0.18, 12.26, 11.22], [0.68, 16.16, 11.33], [2.33, 11.05, 11.52], [3.7, 11.21, 11.57], [0.8, 9.08, 11.59], [1.84, 9.87, 11.98], [2.69, 14.51, 12.44], [1.19, 16.6, 12.53], [2.26, 17.45, 12.59], [0.1, 13.31, 13.53], [3.35, 14.17, 13.59], [0.52, 16.25, 13.68], [1.84, 11.89, 14.14], [0.8, 12.68, 14.53], [3.7, 10.55, 14.55], [2.33, 10.7, 14.6], [2.81, 14.6, 14.76], [0.17, 9.5, 14.92], [1.54, 9.65, 14.98], [0.8, 16.53, 15.0], [1.84, 17.32, 15.39], [0.52, 12.96, 15.85], [3.35, 15.04, 15.94], [0.1, 15.89, 15.99], [2.26, 11.76, 16.94], [1.19, 12.61, 17.0], [2.69, 14.69, 17.09], [4.0, 10.33, 17.54], [2.97, 11.13, 17.96], [3.72, 18.02, 17.98], [0.16, 9.14, 18.03], [0.67, 13.07, 18.17], [0.19, 16.96, 18.31], [1.55, 17.11, 18.39], [2.98, 14.98, 18.39], [4.03, 15.77, 18.77], [2.75, 11.4, 19.29], [1.26, 13.49, 19.32], [2.3, 14.37, 19.4], [0.17, 10.09, 20.26], [3.47, 11.01, 20.41], [0.68, 13.09, 20.49], [3.78, 0.02, 21.6], [0.84, 9.59, 21.35], [1.36, 16.67, 21.53], [4.3, 16.79, 21.6], [3.16, 11.46, 21.66], [2.19, 15.59, 21.73], [3.53, 15.67, 21.55], [1.03, 13.33, 21.77], [1.74, 14.4, 22.25], [0.61, 10.08, 22.61], [4.13, 11.33, 22.73], [0.68, 12.51, 22.79], [3.86, 11.56, 34.02], [1.7, 13.81, 34.26], [1.71, 13.81, 31.11], [3.87, 11.56, 31.03], [3.82, 11.55, 28.0], [1.67, 13.79, 27.94], [1.46, 13.78, 24.75], [3.47, 11.48, 24.98], [3.86, 7.05, 34.02], [1.7, 9.3, 34.26], [1.71, 9.31, 31.11], [3.87, 7.05, 31.03], [3.85, 7.06, 27.98], [1.65, 9.31, 28.01], [1.4, 9.28, 24.92], [3.72, 7.11, 24.9], [3.86, 2.55, 34.02], [1.7, 4.8, 34.26], [1.71, 4.8, 31.11], [3.87, 2.55, 31.03], [3.96, 2.55, 27.95], [1.74, 4.8, 27.98], [1.76, 4.85, 24.86], [4.18, 2.54, 24.86], [3.86, 16.06, 34.02], [1.7, 0.3, 34.26], [1.71, 0.3, 31.11], [3.87, 16.06, 31.03], [3.87, 16.04, 27.96], [1.76, 0.3, 28.02], [1.84, 0.26, 24.96], [3.84, 16.06, 24.86]], "largest_force_eV_per_A": 0.14}, "notes_on_the_results": {"warnings": ["YSb has few states at its Fermi level, which its faces, strain or doping can therefore move, and it's calculated without spin–orbit coupling."]}, "run_times": ["structure search with the learned potential PET-MAD and D3 (182 atoms): 825 s on 16 vCPUs (AMD EPYC).", "r²SCAN+rVV10 potentials and edges of a bulk crystal in our DFT code (15 atoms): 5 s on 16 vCPUs (AMD EPYC).", "HSE06 band edges of a bulk crystal in our DFT code (15 atoms): 14 s on 16 vCPUs (AMD EPYC).", "r²SCAN+rVV10 relaxation of a slab in our DFT code, 3 runs (32 to 182 atoms): 88 to 704 s each on 16 vCPUs (Intel Xeon).", "r²SCAN+rVV10 single point of a slab in our DFT code, 2 runs (150 to 182 atoms): 172 to 352 s each on 60 vCPUs (AMD EPYC, Intel Xeon).", "r²SCAN+rVV10 single point of a slab in our DFT code (32 atoms): 73 s on 16 vCPUs (AMD EPYC)."]}